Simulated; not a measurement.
{"material": "Pm-3m YAg(111) on R-3m Bi₂Te₃(0001)", "family": "metals on semiconductors and insulators", "design": {"substrate": "Bi2Te3", "film": "YAg", "fit": 1}, "method": "One abrupt interface between two stoichiometric slabs in vacuum, at 0 K, with the film strained to the substrate. Indices are on the axes of each space group's standard setting. Each crystal was relaxed beforehand in r²SCAN+rVV10 in VASP. The learned potential PET-MAD ranked its faces and endings, and with D3 chose the arrangement, and but for magnetic metals and some other magnets set the film's thinning and inner displacements and each slab's far face, which DFT holds as they are. r²SCAN+rVV10 in our DFT code (PAW, 480 eV, dipole correction) relaxed up to 6 Å on each side of the interface, and the same atoms of each slab alone, for up to three pairs of endings. The values are those of the pair with the highest work of separation less the cost of its two cuts, which is the potential's less what the bare slabs gain in DFT. Band edges are those of the unstrained bulk crystals in HSE06, plus any spin–orbit shift, lined up by the atoms' potentials in each slab's middle, and followed to the interface along any field there. The spin–orbit shifts of Bi₂Te₃ are HSE06's own, on that build. They're how far the whole zone's edges move, against the mean potential, when the coupling is turned on.", "check_against_measurements": {"summary": "The barriers were compared with published measurements on 249 pairs, whatever face was measured and with a pair's two barriers related by its measured gap, and were 0.45 eV off for electrons and 0.53 for holes (root mean square), with the largest misses on wide gaps. Their differences between two substrates under one metal beat predicting none, though for electrons only narrowly without the gaps of over 5 eV, but those between two metals on one substrate didn't: they were 0.44 eV off against 0.38, though 70% of those measured at 0.2 eV or more had the right sign. The works were compared with those of 62 pairs, mostly from liquid drops on ceramics or glass and then raised by 28% (the median by which the solid metals' calculated surface energies exceed their liquids' measured surface tensions), and were 0.76 J/m² too high on average, most of all on nitrides, SiC and diamond, and their differences were worse than predicting none (1.04 against 0.54 J/m²). The dipole is unchecked. Where two metals' barriers were calculated to differ by 0.65 eV or more, the measured difference was typically a third of that, so a ranking of metals is the calculation's, and may not hold in real contacts. The 25 electron barriers that were calculated at 0.6 eV or less, with 1.5 eV or more for holes, were 0.5 eV too low on average. About a fifth of the library was added after this comparison: most of its magnets, ordered alloys and semimetals, every crystal of over 24 atoms, and those with Pr, Nd or a noble gas. Eleven electron barriers with those metals, seven of them Cr's, were then 0.77 eV off, or 0.43 without Cr on BN, which was 2.2 eV too low. Three more were stopped unfinished.", "properties": {"electron barrier": {"bar": "missed, with an error in a change of substrate of 0.63 eV, against a bar of 0.40 and 1.31 for predicting no change", "least_change_taken_as_resolved": "0.65 eV"}, "hole barrier": {"bar": "missed, with an error in a change of substrate of 0.80 eV, against a bar of 0.40 and 1.71 for predicting no change", "least_change_taken_as_resolved": "0.8 eV"}}, "failed": {"a barrier's change between two metals on one substrate": "an error of 0.44 eV, against a bar of 0.40 and 0.38 for predicting no change", "work of separation": "an error in a change of 1.04 J/m², against a bar of 0.45 and 0.54 for predicting no change"}}, "known_limit": "Against measurements of liquid metals on crystals with a gap, this method's works of separation did worse than predicting no change. They are those of ideal, clean faces, and can be many times the measured ones, above all on diamond, SiC and nitrides. Our DFT code often warns that a k-mesh, which is shifted off Γ, lacks the crystal's symmetry. For 107 bulk crystals with that warning, the HSE06 gaps were within 0.1 eV of VASP's. Its effect on the slabs is untested.", "warnings": ["Nothing tests how far the two crystals would react in time, or whether this interface could be grown. Other faces, endings or oxygen contents can give very different values."], "caution": "Some of these results are doubtful; see the notes after them.", "substrate": {"formula": "Bi2Te3", "space_group": "R-3m", "lattice_lengths_A": [4.393, 4.393, 31.582], "face": "(0001)", "cells_in_the_ending": 1, "outer_planes_before_relaxing": "Te, Bi at 1.7 Å", "on_the_relaxed_bare_face": "each element's outermost atom lies at a depth of 0.0 Å for Te and 1.7 Å for Bi", "hse06_gap_eV": 0.08, "r2scan_rvv10_gap_without_spin_orbit_coupling_eV": 0.72, "spin_orbit_coupling_included": true, "bare_ionisation_energy_eV": 5.3, "bare_electron_affinity_eV": 5.21}, "film": {"formula": "YAg", "space_group": "Pm-3m", "lattice_lengths_A": [3.61, 3.61, 3.61], "face": "(111)", "cells_in_the_ending": 1, "outer_planes_before_relaxing": "Y, Ag at 1.0 Å, Y at 2.1 Å", "on_the_relaxed_bare_face": "each element's outermost atom lies at a depth of 0.0 Å for Y and 1.0 Å for Ag", "note": "The lattice lengths are the unstrained crystal's, and the bare levels the strained film's.", "bare_work_function_eV": 2.63}, "fit": "3 cells of YAg(111) on 4 of Bi₂Te₃(0001), with [11-2] along [1-210], in 66.9 Å² and 96 atoms; the film is strained by −0.6% and −0.6% in the plane and +0.7% along its normal", "values": {"electron_barrier_eV": null, "hole_barrier_eV": null, "work_of_separation_J_per_m2": 2.3, "shortest_distance_across_A": 3.01, "interface_dipole_eV": null}, "standard_errors": {"electron_barrier_eV": null, "hole_barrier_eV": null, "interface_dipole_eV": null}, "definitions": {"electron_barrier_eV": "The substrate's conduction edge less the Fermi level.", "hole_barrier_eV": "The Fermi level less the substrate's valence edge.", "work_of_separation_J_per_m2": "The energy to part the interface into two relaxed slabs, with the film still strained.", "shortest_distance_across_A": "The shortest distance between an atom of the substrate and one of the film.", "interface_dipole_eV": "How far joining raises the film's levels against the substrate's, from where a common vacuum level puts them.", "standard_errors": "Rough allowances for tied endings, a field in a slab, charge in r²SCAN's bands or a semimetal's gap on the k-mesh. They aren't statistical, and leave out the method's own error."}, "search": ["the learned potential PET-MAD, with D3's dispersion, relaxed 32 placings of 2 pairs of endings, and has a work of separation of 2.38 J/m² for this one", "Bi₂Te₃ ends, before relaxing and in one cell of its face, in Te, Bi at 1.7 Å", "YAg ends, before relaxing and in one cell of its face, in Y, Ag at 1.0 Å, Y at 2.1 Å"], "other_endings": null, "bonding": "shortest distance across 3.01 Å (Y–Te, the film's atom first); contacts within 1.17 times their covalent radii and 0.7 Å of both atoms' shortest: Y–Te 22.4 per nm² at 3.01–3.17 Å, Ag–Te 1.5 per nm² at 3.12 Å, Y–Bi 3.0 per nm² at 3.36–3.50 Å", "structure": {"cell_A": [[8.786, 0.0, 0.0], [-4.393, 7.609, 0.0], [0.0, 0.0, 56.0]], "symbols": "Te Bi Te Bi Te Te Bi Te Bi Te Te Bi Te Bi Te Te Bi Te Bi Te Te Bi Te Bi Te Te Bi Te Bi Te Te Bi Te Bi Te Te Bi Te Bi Te Te Bi Te Bi Te Te Bi Te Bi Te Te Bi Te Bi Te Te Bi Te Bi Te Ag Y Ag Y Ag Y Ag Y Ag Y Ag Y Ag Y Ag Y Ag Y Ag Y Ag Y Ag Y Ag Y Ag Y Ag Y Ag Y Ag Y Ag Y", "substrate_atoms": 60, "positions_from_the_learned_potential_A": [[0.01, 0.0, 6.84], [2.2, 1.27, 8.55], [0.0, 2.54, 10.62], [0.0, 0.0, 12.65], [2.2, 1.27, 14.37], [0.0, 2.54, 17.38], [2.2, 3.8, 19.1], [2.2, 1.27, 21.14], [0.0, 2.54, 23.18], [2.2, 3.8, 24.9], [2.2, 1.27, 27.91], [-0.0, 2.54, 29.63], [8.68, 0.02, 31.59], [2.01, 0.82, 33.42], [-0.0, 2.41, 35.41], [-2.19, 3.81, 6.84], [0.01, 5.08, 8.55], [-2.19, 6.34, 10.62], [-2.2, 3.8, 12.65], [-0.0, 5.07, 14.37], [-2.2, 6.34, 17.38], [-0.0, 7.61, 19.1], [-0.0, 5.07, 21.14], [-2.2, 6.34, 23.18], [-0.0, 7.61, 24.9], [0.0, 5.07, 27.91], [-2.2, 6.34, 29.63], [-2.04, 3.87, 31.72], [-2.36, 5.5, 34.41], [-2.53, 7.19, 37.14], [4.4, 0.0, 6.84], [6.6, 1.27, 8.55], [4.4, 2.54, 10.62], [4.39, 0.0, 12.65], [6.59, 1.27, 14.37], [4.39, 2.54, 17.38], [6.59, 3.8, 19.1], [6.59, 1.27, 21.14], [4.39, 2.54, 23.18], [6.59, 3.8, 24.9], [6.59, 1.27, 27.91], [4.39, 2.54, 29.63], [-0.0, 7.57, 31.7], [6.02, 1.65, 33.51], [5.37, 2.52, 37.15], [2.2, 3.81, 6.84], [4.4, 5.08, 8.55], [2.2, 6.34, 10.62], [2.2, 3.8, 12.65], [4.39, 5.07, 14.37], [2.2, 6.34, 17.38], [4.39, 7.61, 19.1], [4.39, 5.07, 21.14], [2.2, 6.34, 23.18], [4.39, 7.61, 24.9], [4.39, 5.07, 27.91], [2.2, 6.34, 29.63], [2.27, 3.81, 31.71], [3.83, 3.72, 34.31], [1.77, 5.72, 36.93], [1.6, 0.13, 49.16], [0.14, 2.66, 48.44], [3.07, 2.66, 47.38], [1.6, 0.12, 46.3], [0.14, 2.66, 45.35], [3.07, 2.66, 44.25], [1.6, 0.13, 43.2], [0.16, 2.67, 42.27], [2.97, 2.69, 40.86], [1.65, 0.06, 40.14], [0.16, 2.67, 39.45], [2.36, 2.68, 37.37], [6.0, 2.66, 49.16], [4.53, 5.2, 48.44], [-1.32, 5.2, 47.38], [6.0, 2.66, 46.3], [4.53, 5.2, 45.35], [-1.32, 5.2, 44.25], [6.0, 2.66, 43.2], [4.51, 5.19, 42.17], [-1.27, 5.12, 40.9], [5.93, 2.66, 40.15], [4.56, 5.19, 39.15], [-1.04, 4.55, 37.38], [1.6, 5.2, 49.16], [4.53, 0.12, 48.44], [7.46, 0.12, 47.38], [1.6, 5.2, 46.3], [4.53, 0.13, 45.35], [7.46, 0.13, 44.25], [1.6, 5.2, 43.2], [4.53, 0.11, 42.17], [7.51, 0.19, 40.94], [1.63, 5.29, 40.01], [4.52, 0.16, 39.11], [7.74, 0.58, 37.63]], "relaxed_positions_A": [[0.01, 0.0, 6.84], [2.2, 1.27, 8.55], [0.0, 2.54, 10.62], [0.0, 0.0, 12.65], [2.2, 1.27, 14.37], [0.0, 2.54, 17.38], [2.2, 3.8, 19.1], [2.2, 1.27, 21.14], [0.0, 2.54, 23.18], [2.2, 3.8, 24.9], [2.2, 1.27, 27.91], [0.0, 2.54, 29.63], [8.68, -0.01, 31.55], [2.01, 0.9, 33.48], [-0.04, 2.39, 35.4], [-2.19, 3.81, 6.84], [0.01, 5.08, 8.55], [-2.19, 6.34, 10.62], [-2.2, 3.8, 12.65], [0.0, 5.07, 14.37], [-2.2, 6.34, 17.38], [0.0, 7.61, 19.1], [0.0, 5.07, 21.14], [-2.2, 6.34, 23.18], [0.0, 7.61, 24.9], [0.0, 5.07, 27.91], [-2.2, 6.34, 29.63], [-2.0, 3.89, 31.72], [-2.31, 5.53, 34.44], [-2.52, 7.2, 37.11], [4.4, 0.0, 6.84], [6.6, 1.27, 8.55], [4.4, 2.54, 10.62], [4.39, 0.0, 12.65], [6.59, 1.27, 14.37], [4.39, 2.54, 17.38], [6.59, 3.8, 19.1], [6.59, 1.27, 21.14], [4.39, 2.54, 23.18], [6.59, 3.8, 24.9], [6.59, 1.27, 27.91], [4.39, 2.54, 29.63], [-0.02, 7.56, 31.72], [6.06, 1.64, 33.47], [5.38, 2.43, 37.13], [2.2, 3.81, 6.84], [4.4, 5.08, 8.55], [2.2, 6.34, 10.62], [2.2, 3.8, 12.65], [4.39, 5.07, 14.37], [2.2, 6.34, 17.38], [4.39, 7.61, 19.1], [4.39, 5.07, 21.14], [2.2, 6.34, 23.18], [4.39, 7.61, 24.9], [4.39, 5.07, 27.91], [2.2, 6.34, 29.63], [2.27, 3.81, 31.72], [3.85, 3.65, 34.3], [1.71, 5.71, 36.86], [1.62, 0.13, 49.12], [0.16, 2.67, 48.4], [3.09, 2.67, 47.34], [1.62, 0.13, 46.27], [0.16, 2.67, 45.31], [3.09, 2.67, 44.21], [1.62, 0.13, 43.17], [0.15, 2.66, 42.21], [2.96, 2.68, 40.88], [1.7, 0.05, 40.13], [0.16, 2.65, 39.39], [2.38, 2.7, 37.33], [6.02, 2.67, 49.12], [4.55, 5.2, 48.4], [-1.31, 5.2, 47.34], [6.01, 2.67, 46.27], [4.55, 5.21, 45.31], [-1.31, 5.21, 44.21], [6.02, 2.67, 43.17], [4.52, 5.23, 42.17], [-1.27, 5.08, 40.89], [5.91, 2.68, 40.14], [4.58, 5.25, 39.22], [-1.08, 4.56, 37.4], [1.62, 5.21, 49.12], [4.55, 0.13, 48.4], [7.48, 0.13, 47.34], [1.62, 5.2, 46.27], [4.55, 0.13, 45.31], [7.48, 0.13, 44.21], [1.62, 5.21, 43.17], [4.58, 0.13, 42.17], [7.52, 0.18, 40.84], [1.64, 5.28, 39.99], [4.6, 0.19, 39.17], [7.75, 0.51, 37.63]], "largest_force_eV_per_A": 0.031}, "notes_on_the_results": {"warnings": ["Spin–orbit coupling may close or invert Bi₂Te₃'s gap, so its edges may be out by a few tenths of an eV.", "The joined cell has rearranged, moving an atom of Bi in Bi₂Te₃ by 2.5 Å, and another search could end elsewhere.", "The crystals have begun to react or mix, and the values include that. These atoms have lost at least half of their shortest bonds to their own crystal, and are bonded to the other: 1 Bi of Bi₂Te₃ (from Te to Y) and 1 Te of Bi₂Te₃ (from Bi to Y).", "The comparison with measurements had no search of the whole zone, and took every spin–orbit shift from r²SCAN, so it doesn't test how the edges of Bi₂Te₃ are found here."], "why_null": "Values of electron_barrier_eV, hole_barrier_eV, interface_dipole_eV and other_endings that aren't known to be sound are left out."}, "run_times": ["structure search with the learned potential PET-MAD and D3 (96 atoms): 168 s on 16 vCPUs (Intel Xeon).", "r²SCAN+rVV10 potentials and edges of a bulk crystal in our DFT code (5 atoms): 7 s on 16 vCPUs (AMD EPYC).", "HSE06 band edges of a bulk crystal in our DFT code (5 atoms): 10 s on 16 vCPUs (AMD EPYC).", "r²SCAN+rVV10 relaxation of a slab in our DFT code, 5 runs (36 to 96 atoms): 24 to 329 s each on 16 vCPUs (AMD EPYC, Intel Xeon).", "r²SCAN+rVV10 single point of a slab in our DFT code, 5 runs (36 to 96 atoms): 20 to 311 s each on 16 vCPUs (AMD EPYC, Intel Xeon).", "HSE06 band edges of Bi₂Te₃, at listed points and over the zone, in our DFT code (5 atoms): 14 s on 16 vCPUs (AMD EPYC).", "HSE06 band edges of Bi₂Te₃ over the zone, without and with spin–orbit coupling, each started from r²SCAN, in our DFT code (5 atoms): 174 s on 16 vCPUs (Intel Xeon)."]}